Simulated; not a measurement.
{"series": "Wet etching by OH⁻, with no further water molecules: Si–NHSiH₃, with NH₂ or OH on the centre", "what_changes": "the number of OH groups on the centre", "about": "These values are gathered from the members' own records, and the series may have further members that aren't given here. A pair of members is compared in the methods that have both. The methods disagree on it if two put it in opposite orders, each by more than any stated margin, and it's otherwise too close to tell if one is within that margin. Signs are counted likewise. A percentage is null where the mean size is within the margin. Agreement between methods doesn't show that they're right.", "quantities": [{"quantity": "the free-energy barrier at 25 °C, in kJ/mol, as the largest rise from the separate reactants, their complex or an intermediate", "methods_and_checks": ["Each cluster is a free molecule, whose name gives the bond that breaks after a dash, or as atoms 1 and 2 of its SMILES, and one step's rate isn't a film's etch rate. The functionals' values are def2-TZVPD single points by PySCF 2.15.1, in SMD water unless another continuum is named, on B3LYP-D4's structures, which a learned potential proposed, and with B3LYP-D4's vibrations. Any CCSD(T) is Psi4 1.11's DLPNO, with MP2's correction to the basis limit and ωB97M-V's solvation. The separate reactants are the cluster alone, and the etchant with its waters, each at 1 mol/L but for water, which is pure. Every method's barrier is along the path whose top is the lowest found by ωB97M-V, though it may start from a minimum beside that path, and every method's highest free energy is on that same path, which needn't be the lowest by the other methods. These calculations missed their check against measurements. ωB97M-V's barriers are 13 kJ/mol (17%) off on average for molecules in water, and order 49 of 53 clearly different pairs rightly, but its differences are about as far off as the measured ones are large. Against films' etch rates it's 27 kJ/mol (30%) off for Si, Ge and their compounds, and 44 (54%) too low for metals' oxides. It orders only 24 of 35 clear pairs of films rightly, and wrongly makes nitride faster than silica in dilute HF, and Ge slower than Si in H₂O₂.", "The continuum alone hydrates a small ion too weakly, so with few waters the separate reactants lie too high, by tens of kJ/mol where there are none, and the levels above them are too low. The barrier can still be much higher, with so little water to carry a proton or hydrate the group that leaves.", "Water's own path also runs in such a bath, so a barrier above water's doesn't mean that this etchant slows the step."], "members": [{"member": "Si(NH₂)₂(OH)–NHSiH₃", "note": "Associative.", "ωB97M-V": 70.1, "PBE0-D3(BJ)": 73.3, "r²SCAN-D4": 70.3, "LC-ωPBE-D3(BJ)": 77.6, "CCSD(T)": 72.5, "ωB97M-V in C-PCM": 60.9}, {"member": "Si(OH)₃–NHSiH₃", "note": "Associative.", "ωB97M-V": 70.1, "PBE0-D3(BJ)": 71.5, "r²SCAN-D4": 69.0, "LC-ωPBE-D3(BJ)": 78.4, "CCSD(T)": 71.1, "ωB97M-V in C-PCM": 59.2}], "agreement": {"margin": 4.0, "all methods": {"on_each_member's_sign": {"agree": 2, "disagree": 0}, "on_each_pair's_order": {"agree": 0, "disagree": 0, "too_close_to_tell": 1}}, "PBE0-D3(BJ) against ωB97M-V": {"on_each_member's_sign": {"agree": 2, "disagree": 0}, "on_each_pair's_order": {"agree": 0, "disagree": 0, "too_close_to_tell": 1}, "mean_difference": 2.3, "mean_absolute_difference_as_percent_of_the_mean_size": 3.3, "mean_absolute_difference_in_changes_between_members_as_percent_of_their_mean_size": null}, "r²SCAN-D4 against ωB97M-V": {"on_each_member's_sign": {"agree": 2, "disagree": 0}, "on_each_pair's_order": {"agree": 0, "disagree": 0, "too_close_to_tell": 1}, "mean_difference": -0.45, "mean_absolute_difference_as_percent_of_the_mean_size": 0.9, "mean_absolute_difference_in_changes_between_members_as_percent_of_their_mean_size": null}, "LC-ωPBE-D3(BJ) against ωB97M-V": {"on_each_member's_sign": {"agree": 2, "disagree": 0}, "on_each_pair's_order": {"agree": 0, "disagree": 0, "too_close_to_tell": 1}, "mean_difference": 7.9, "mean_absolute_difference_as_percent_of_the_mean_size": 11.3, "mean_absolute_difference_in_changes_between_members_as_percent_of_their_mean_size": null}, "CCSD(T) against ωB97M-V": {"on_each_member's_sign": {"agree": 2, "disagree": 0}, "on_each_pair's_order": {"agree": 0, "disagree": 0, "too_close_to_tell": 1}, "mean_difference": 1.7, "mean_absolute_difference_as_percent_of_the_mean_size": 2.4, "mean_absolute_difference_in_changes_between_members_as_percent_of_their_mean_size": null}, "ωB97M-V in C-PCM against ωB97M-V": {"on_each_member's_sign": {"agree": 2, "disagree": 0}, "on_each_pair's_order": {"agree": 0, "disagree": 0, "too_close_to_tell": 1}, "mean_difference": -10.0, "mean_absolute_difference_as_percent_of_the_mean_size": 14.3, "mean_absolute_difference_in_changes_between_members_as_percent_of_their_mean_size": null}}}, {"quantity": "the path's highest free energy above the separate reactants at 25 °C, in kJ/mol", "methods_and_checks": ["Each cluster is a free molecule, whose name gives the bond that breaks after a dash, or as atoms 1 and 2 of its SMILES, and one step's rate isn't a film's etch rate. The functionals' values are def2-TZVPD single points by PySCF 2.15.1, in SMD water unless another continuum is named, on B3LYP-D4's structures, which a learned potential proposed, and with B3LYP-D4's vibrations. Any CCSD(T) is Psi4 1.11's DLPNO, with MP2's correction to the basis limit and ωB97M-V's solvation. The separate reactants are the cluster alone, and the etchant with its waters, each at 1 mol/L but for water, which is pure. Every method's barrier is along the path whose top is the lowest found by ωB97M-V, though it may start from a minimum beside that path, and every method's highest free energy is on that same path, which needn't be the lowest by the other methods. These calculations missed their check against measurements. ωB97M-V's barriers are 13 kJ/mol (17%) off on average for molecules in water, and order 49 of 53 clearly different pairs rightly, but its differences are about as far off as the measured ones are large. Against films' etch rates it's 27 kJ/mol (30%) off for Si, Ge and their compounds, and 44 (54%) too low for metals' oxides. It orders only 24 of 35 clear pairs of films rightly, and wrongly makes nitride faster than silica in dilute HF, and Ge slower than Si in H₂O₂.", "The continuum alone hydrates a small ion too weakly, so with few waters the separate reactants lie too high, by tens of kJ/mol where there are none, and the levels above them are too low. The barrier can still be much higher, with so little water to carry a proton or hydrate the group that leaves.", "Water's own path also runs in such a bath, so a barrier above water's doesn't mean that this etchant slows the step."], "members": [{"member": "Si(NH₂)₂(OH)–NHSiH₃", "ωB97M-V": 40.6, "PBE0-D3(BJ)": 39.8, "r²SCAN-D4": 31.7, "LC-ωPBE-D3(BJ)": 51.5, "CCSD(T)": 40.6, "ωB97M-V in C-PCM": 10.8}, {"member": "Si(OH)₃–NHSiH₃", "ωB97M-V": 19.3, "PBE0-D3(BJ)": 16.8, "r²SCAN-D4": 10.1, "LC-ωPBE-D3(BJ)": 29.7, "CCSD(T)": 18.8, "ωB97M-V in C-PCM": -10.9}], "agreement": {"margin": 4.0, "all methods": {"on_each_member's_sign": {"agree": 1, "disagree": 1}, "on_each_pair's_order": {"agree": 1, "disagree": 0}}, "PBE0-D3(BJ) against ωB97M-V": {"on_each_member's_sign": {"agree": 2, "disagree": 0}, "on_each_pair's_order": {"agree": 1, "disagree": 0}, "mean_difference": -1.65, "mean_absolute_difference_as_percent_of_the_mean_size": 5.5, "mean_absolute_difference_in_changes_between_members_as_percent_of_their_mean_size": 8.0}, "r²SCAN-D4 against ωB97M-V": {"on_each_member's_sign": {"agree": 2, "disagree": 0}, "on_each_pair's_order": {"agree": 1, "disagree": 0}, "mean_difference": -9.05, "mean_absolute_difference_as_percent_of_the_mean_size": 30.2, "mean_absolute_difference_in_changes_between_members_as_percent_of_their_mean_size": 1.4}, "LC-ωPBE-D3(BJ) against ωB97M-V": {"on_each_member's_sign": {"agree": 2, "disagree": 0}, "on_each_pair's_order": {"agree": 1, "disagree": 0}, "mean_difference": 10.6, "mean_absolute_difference_as_percent_of_the_mean_size": 35.6, "mean_absolute_difference_in_changes_between_members_as_percent_of_their_mean_size": 2.3}, "CCSD(T) against ωB97M-V": {"on_each_member's_sign": {"agree": 2, "disagree": 0}, "on_each_pair's_order": {"agree": 1, "disagree": 0}, "mean_difference": -0.25, "mean_absolute_difference_as_percent_of_the_mean_size": 0.8, "mean_absolute_difference_in_changes_between_members_as_percent_of_their_mean_size": 2.3}, "ωB97M-V in C-PCM against ωB97M-V": {"on_each_member's_sign": {"agree": 1, "disagree": 1}, "on_each_pair's_order": {"agree": 1, "disagree": 0}, "mean_difference": -30.0, "mean_absolute_difference_as_percent_of_the_mean_size": 100.2, "mean_absolute_difference_in_changes_between_members_as_percent_of_their_mean_size": 1.9}}}]}